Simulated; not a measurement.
{"series": "Local modes of N on a site of Te paired with another defect, in zinc-blende ZnTe", "what_changes": "the partner, with the pair's charge", "about": "These values are gathered from the members' own records, and the series may have further members that aren't given here. A pair of members is compared in the methods that have both. The methods disagree on it if two put it in opposite orders, each by more than any stated margin, and it's otherwise too close to tell if one is within that margin. Signs are counted likewise. A percentage is null where the mean size is within the margin. Agreement between methods doesn't show that they're right.", "quantities": [{"quantity": "the harmonic wavenumber of the highest local vibrational mode of the defect's light atoms and their neighbours, in cm⁻¹", "methods_and_checks": ["Plane-wave PAW DFT in VASP, by finite displacements, in cells of 64 to 224 sites. Each method relaxes the defect itself, on one fixed lattice. A mode counts as local only outside the host's phonon bands, so a defect with none may still vibrate faster than one whose mode lies in a gap between them. Another method's value is for the mode that is highest in r²SCAN, though it may not be that method's own highest. It's r²SCAN's value times their ratio, which may be from a smaller cell or fewer k-points. A small v is a vacancy. For modes of heavier atoms, r²SCAN passed a check against 45 measured lines in semiconductors, with none in an oxide. It found no mode for one. Its harmonic values of the rest were 2.0% off on average and 9% at worst, and its changes between defects in one host were 8% off, with the right sign in 269 of the 270 that were over 3%. HSE06 was about 2% off, and PBEsol and RPBE 3 to 4% too low."], "members": [{"member": "N_Te–v_Te(+1)", "note": "In r²SCAN it lies 181% above the host's phonon bands. The light atom with the largest share is N (91%), which is nearest to Zn at 1.93 Å and Zn at 1.99 Å. Its form may be metastable in r²SCAN.", "r²SCAN": 573.0, "HSE06": 579.0, "PBEsol": 556.0, "RPBE": 555.0}, {"member": "Al_Zn–N_Te(0)", "note": "In r²SCAN it lies 218% above the host's phonon bands. The light atom with the largest share is N (75%), which is nearest to Al at 1.87 Å and Zn at 2.05 Å.", "r²SCAN": 646.0, "HSE06": 657.0, "PBEsol": 618.0, "RPBE": 632.0}, {"member": "Cl_Te–N_Te(0)", "note": "In r²SCAN it lies 176% above the host's phonon bands. The light atom with the largest share is N (91%), which is nearest to Zn at 1.94 Å and Zn at 1.99 Å.", "r²SCAN": 563.0, "HSE06": 572.0, "PBEsol": 547.0, "RPBE": 543.0}], "agreement": {"margin": 10.0, "all methods": {"on_each_member's_sign": {"agree": 3, "disagree": 0}, "on_each_pair's_order": {"agree": 2, "disagree": 0, "too_close_to_tell": 1}}, "HSE06 against r²SCAN": {"on_each_member's_sign": {"agree": 3, "disagree": 0}, "on_each_pair's_order": {"agree": 2, "disagree": 0, "too_close_to_tell": 1}, "mean_difference": 8.67, "mean_absolute_difference_as_percent_of_the_mean_size": 1.5, "mean_absolute_difference_in_changes_between_members_as_percent_of_their_mean_size": 6.0}, "PBEsol against r²SCAN": {"on_each_member's_sign": {"agree": 3, "disagree": 0}, "on_each_pair's_order": {"agree": 2, "disagree": 0, "too_close_to_tell": 1}, "mean_difference": -20.3, "mean_absolute_difference_as_percent_of_the_mean_size": 3.4, "mean_absolute_difference_in_changes_between_members_as_percent_of_their_mean_size": 14.5}, "RPBE against r²SCAN": {"on_each_member's_sign": {"agree": 3, "disagree": 0}, "on_each_pair's_order": {"agree": 2, "disagree": 0, "too_close_to_tell": 1}, "mean_difference": -17.3, "mean_absolute_difference_as_percent_of_the_mean_size": 2.9, "mean_absolute_difference_in_changes_between_members_as_percent_of_their_mean_size": 7.2}}}]}